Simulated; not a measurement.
{"property": "local vibrational modes of a defect", "host": "hafnon, HfSiO₄", "formula": "HfSiO4", "defect": "N on a site of O", "symbol": "N_O", "charge": "0", "space_group_of_the_host": "I4_1/amd", "series": ["Local modes of an atom on a site of O in hafnon, HfSiO₄", "Local modes of N_O in hafnon, HfSiO₄, by charge", "Local modes of N_O(0) across hosts"], "method": "Every value is calculated by DFT, and not measured, in the plane-wave PAW program VASP 6.6.1, and is in the meta-GGA r²SCAN unless it's under another method's name. The cell has 96 sites, on the lattice of r²SCAN in our DFT code, with one mean-value k-point, a cutoff of 500 eV and the PAW files Hf_sv_GW, N_GW_new, O_GW_new and Si. Each run began with a rough one in PBEsol. The form and spin that it starts from were the lowest at this charge in HSE06, in a search of many sites, shapes and spins in our DFT code, on an earlier build, in which this charge is stable for some Fermi levels. That leaves out states whose carrier spreads into the host's bands. Such a search misses a lower form in about 4% of cases. r²SCAN relaxed that start, and moved the light atom (N#1) by ±0.02 Å along three axes. The other force constants began as the perfect supercell's in r²SCAN, with guessed springs for new bonds. Those that a local mode needs were then calculated, by further moves along it, until at least 95% of it lay along calculated moves. That analysis is by our own code. To compare methods, the screened hybrid HSE06 and the GGAs PBEsol and RPBE were each set to relax the defect in that cell, and to move one light atom there along its stiffest axis. All keep that one lattice. Each method's own would change its values. There is no dispersion term, spin–orbit coupling, temperature or zero-point expansion of the lattice.", "lab_check": "For modes of heavier atoms, r²SCAN passed a check against 45 measured lines in semiconductors, with none in an oxide. It found no mode for one. Its harmonic values of the rest were 2.0% off on average and 9% at worst, and its changes between defects in one host were 8% off, with the right sign in 269 of the 270 that were over 3%. HSE06 was about 2% off, and PBEsol and RPBE 3 to 4% too low. Over both H and heavier atoms, 45 isotope shifts were 4.6% off. Most of the measured lines were read in abstracts, reviews and tables, and no mode in a gap of the host's bands was among them.", "known_error": "In 95 defects in oxides, nitrides and other crystals with wide gaps, a cell of about twice this size changed local modes by 0.5% on average and 2.6% at most, but for one that relaxed otherwise. A 2×2×2 k-mesh changed those of about 120 defects by 0.2% on average and 3% at most. Harder PAW files at 950 eV changed 115 defects' modes by 0.5% on average and 7% at most. Moving every atom changed three defects' by at most 0.2%. A mode near a band's edge can count as local in one cell and not in another, and one can be missed if it's weakly localised, above all in a gap, or if it lies mostly on a displaced neighbour. Under 1,000 cm⁻¹ HSE06's values, which come from its forces, are now and then rough. ", "definitions": "A local mode here lies outside the perfect crystal's phonon bands (over 1% above their top, or in a gap and 2.5% clear of them), and has at least 30% of its kinetic energy on the light atoms and their neighbours. The defect's other atoms may have modes of their own, which are given apart, and only where they were calculated and lie over 2% above the bands. The point group is that of the atoms within about 3 Å of the defect, to 0.05 Å. Modes that it makes degenerate are given as one, at their mean, since the cell's shape and its k-points can split them, and can lower the point group too. Wavenumbers are harmonic unless they're called anharmonic, and are for each element's commonest isotope. Whether a mode shows in infrared absorption or Raman scattering isn't calculated. A light atom's force constants and own wavenumbers are with every other atom held, along its three principal axes, and aren't lines of a spectrum. Its quartiles are those of the wavenumbers among which its kinetic energy along that axis is shared once all atoms move. Inside the host's bands these are rough, since they rest mostly on the perfect crystal's force constants, and are no sharp lines. A small v is a vacancy.", "structure_in_r²SCAN": {"shape": "One N lies on a 3-fold site of O, with 1 Si at 1.71 Å and 2 Hf at 2.16 to 2.27 Å.", "point_group": "Cs", "atoms_Å": {"N#1": "0.000 0.000 0.000", "Si#2": "0.000 -1.294 1.112", "Hf#3": "-0.001 2.111 -0.438", "Hf#4": "0.000 -1.220 -1.914"}, "largest_force_left_eV/Å": 0.003}, "electrons_in_r²SCAN": {"net_spin_μB": 1, "moments_in_the_atoms'_spheres_μB": {"N#1": 0.6}, "least_gap_within_one_spin_at_the_k_point_eV": 1.79, "energies_of_other_net_spins_above_it_unrelaxed_eV": {"3 μB": 5.78}}, "top_of_the_host's_phonon_bands_in_r²SCAN": "1117 cm⁻¹, from the force constants of a perfect cell of 180 sites. Those lack the long-range field of the longest longitudinal optical waves, which may lie higher, or in a gap. Without that field a gap among the optical bands can also close, and a mode in it then isn't listed.", "local_modes": "In r²SCAN none was found about N#1, whose motion is shared among the host's own modes, or only weakly localised.", "light_atoms_in_r²SCAN": [{"atom": "N#1", "neighbours_Å": {"Si#2": 1.706, "Hf#3": 2.156, "Hf#4": 2.27}, "principal_axes": [{"axis": "0.00 0.86 -0.52", "force_constant_eV/Å²": 41.4, "own_wavenumber_cm⁻¹": 896, "quartiles_cm⁻¹": [890, 960, 1010]}, {"axis": "0.00 -0.52 -0.86", "force_constant_eV/Å²": 12.3, "own_wavenumber_cm⁻¹": 489, "quartiles_cm⁻¹": [400, 490, 540]}, {"axis": "1.00 0.00 0.00", "force_constant_eV/Å²": 6.38, "own_wavenumber_cm⁻¹": 352, "quartiles_cm⁻¹": [270, 320, 400]}]}], "own_wavenumber_of_N#1_along_its_stiffest_axis": {"by_method_cm⁻¹": {"r²SCAN": 896, "HSE06": 892, "PBEsol": 887, "RPBE": 902}, "methods'_range_as_%_of_their_mean": 1.8}, "bonds_by_method_Å": {"N#1–Si#2": {"r²SCAN": 1.706, "HSE06": 1.71, "PBEsol": 1.707, "RPBE": 1.703}}, "host_crystal": {"primitive_cell_Å": ["3.2906 3.2906 2.9854", "-3.2906 -3.2906 2.9854", "3.2906 -3.2906 -2.9854"], "supercell_matrices": {"96 sites": [[-2, 0, 0], [0, 0, -2], [-2, -2, -2]]}}, "run_times": ["r²SCAN relaxation, force constants and local modes, in VASP, in the small cell (96 atoms): 1,642 s on 16 vCPUs (AMD EPYC).", "HSE06 relaxation and displacements, in VASP, in the small cell (96 atoms): 2,714 s on 32 vCPUs (AMD EPYC).", "PBEsol relaxation and displacements, in VASP, in the small cell (96 atoms): 1,041 s on 16 vCPUs (AMD EPYC).", "RPBE relaxation and displacements, in VASP, in the small cell (96 atoms): 616 s on 16 vCPUs (AMD EPYC).", "r²SCAN single point at another spin, in VASP, in the small cell, begun again by direct minimisation as density mixing had failed (96 atoms): 3,428 s on 16 vCPUs (AMD EPYC)."]}